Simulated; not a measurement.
{"formula": "Ra3RhO6", "space_group": "C2/m", "property": "Bader charges", "method": {"name": "r²SCAN, with Bader's analysis of the density", "program": "our DFT code", "known_error": "In our tests on over 100 crystals, our DFT code's and VASP's mean charges of an element differed by 0.01 e in the median, and by about 0.3 e at most, in perchlorates, where our DFT code's match a calculation with all the electrons."}, "notes": ["A Bader charge is not an oxidation state: in a salt it's usually smaller, and in an alloy it also counts how the atoms share the space.", "Our own script averages the atoms' charges, and gives any maximum of the density on a bond between two like atoms of a non-metal or metalloid to those atoms.", "The values leave out spin–orbit coupling.", "The remaining notes are on the crystal's structure and ground state.", "Nearly all the compounds of Ra from which the hull is built are copies of like elements' compounds, so a missing competing phase is likelier than usual.", "The magnetic orders were compared without spin–orbit coupling, which is strong on Rh, and can change which is lowest.", "r²SCAN can choose the wrong magnetic order, or give one to a crystal that really has none."], "caution": "The crystal's structure or ground state is in some doubt; see the notes after the results.", "structure": {"cell": {"a": 10.655, "b": 6.152, "c": 6.483, "beta": 123.18}, "sites": [["Ra", "2a", 0, 0, 0], ["Ra", "4i", 0.2395, 0, 0.7255], ["Rh", "2d", 0, 0.5, 0.5], ["O", "4i", 0.2954, 0, 0.2182], ["O", "8j", 0.05, 0.2773, 0.3445]], "relaxed_in": "r²SCAN", "starting_structure": "a guess, made by putting other elements into another crystal's structure, with its cell estimated from like compounds, by learned potentials and a fit to DFT's volumes"}, "values": {"mean_charges_e": {"Ra": 1.61, "Rh": 2.01, "O": -1.14}, "mean_basin_volumes_Å3": {"Ra": 27.0, "Rh": 9.7, "O": 14.5}}, "ground_state": {"method": "r²SCAN", "program": "our DFT code", "energy_above_hull_meV_per_atom": 28, "magnetic_order": "antiferromagnetic"}, "notes_on_the_results": {"notes": ["The remaining notes are on the crystal's structure and ground state.", "Without a U, the gap in r²SCAN of a compound with moments on an open d shell can be several times too narrow."]}, "run_times": {"this_property": ["Our DFT code, r²SCAN single point with Bader charges (20 atoms, 256 k-points, spin-polarised): 2.8 min on 16 vCPUs (Intel Xeon)."]}}